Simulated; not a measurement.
{"property": "how strain changes a point defect's energies", "host": "rock-salt MgO", "formula": "MgO", "defect": "Ga on a site of Mg paired with an interstitial H", "symbol": "Ga_Mg–H_i", "method": "Plane-wave PAW DFT, in a supercell of 160 sites with one k-point away from Γ, Gaussian smearing of 0.01 eV and no symmetry, at 0 K and without vibrations, dispersion or spin–orbit coupling. Each charge starts from its own lowest site, structure and spin, which a search of many sites, rebonded shapes and random moves had found in r²SCAN and HSE06, without strain and with an older build. HSE06 relaxed the atoms to 0.005 eV/Å without strain, and to 0.01 at each strain of the series. DD-r²SCAN and r²SCAN each moved the atoms again, without strain. Each method has its own lattice and elastic constants, and its cutoff's middle is 510 eV in HSE06, 570 eV in DD-r²SCAN and 570 eV in r²SCAN. DD-r²SCAN is a dielectric-dependent global hybrid on r²SCAN, whose 33.3% of exact exchange is the inverse of r²SCAN's optical permittivity. G₀W₀ gives only the slope of the host's gap, on r²SCAN's orbitals and lattice and among 6×6×6 k-points. Each relaxed cell was searched for lower electronic states. A strained one starts from the unstrained structure and magnetic order, so another form may come lower under strain. Dipoles come from the stress less the perfect supercell's, averaged over the defect's own symmetry. Charged formation energies have Kumagai and Oba's correction, with r²SCAN's static permittivity and its slope in the strain. Their dipoles take the band edge's own slope, in place of the program's estimated offset.", "known_error": "Against measurements, and as a share of their mean size, HSE06 missed the volumes of 12 dopants in Si, Ge, GaAs and diamond by 20% on average, the pressure shifts of 16 levels in Si, Ge, GaAs and InP by 19%, and the traceless dipoles of 6 defects in Si and diamond by 26%, with every clear sign right. Most of those levels' shifts are largely the band's own. No other host was checked, and so no oxide or nitride.", "definitions": "Strain and stress are positive in tension. The conventional cell's a lies along x and its b in the plane of x and y, and tensors are listed as xx, yy, zz, yz, xz and xy. The elastic dipole is minus the formation energy's slope in the strain, with the atoms' chemical potentials fixed. The relaxation volume is that energy's slope in the pressure, where 1 Å³ is 6.24 meV/GPa. It's the crystal's change of volume at a fixed number of sites. An atom's listed neighbours are only its nearest, and may leave out bonds that are over about a tenth longer. A charged defect's values depend on where its electrons go, and have the Fermi level tied to the valence band's top unless they name the conduction band. Where a strain splits either edge, dipoles and slopes take its mean, while the series takes the highest valence state and the lowest conduction one. Under biaxial strain the crystal is a film on the named plane with a free face, and under uniaxial stress a bar along the named direction with free sides, both by linear elasticity. Slopes are for the printed orientation under each equivalent plane or direction. The series takes at each sign the one that lowers the energy most, as if the defect could turn. Each charge is oriented and turned by itself, so the difference of two charges' printed slopes needn't be a level's.", "notes": ["At the charge +2: In the search this pair lay above its separated parts at every Fermi level, so it isn't bound, and would last only while they can't move.", "At a biaxial strain of +2% in HSE06, the charge 0 may have changed its form, as an atom moved 0.32 Å."], "host_crystal": {"space_group": "Fm-3m", "a_b_c_Å": {"HSE06": [4.202, 4.202, 4.202], "DD-r²SCAN": [4.166, 4.166, 4.166], "r²SCAN": [4.204, 4.204, 4.204]}, "volume_per_atom_Å3": {"HSE06": 9.27, "DD-r²SCAN": 9.04, "r²SCAN": 9.29}, "bulk_modulus_GPa": {"HSE06": 167, "DD-r²SCAN": 181, "r²SCAN": 167}, "elastic_constants_in_HSE06_GPa": {"C11": 306, "C12": 97, "C44": 155}, "band_gap_eV": {"HSE06": 6.55, "DD-r²SCAN": 8.94, "r²SCAN": 5.69}, "gap_under_pressure_meV_per_GPa": {"HSE06": 64.5, "DD-r²SCAN": 64.7, "r²SCAN": 61.2, "G₀W₀": 73.0}, "dipole_to_add_per_unit_charge_for_the_conduction_band_in_HSE06_eV": [10.8, 10.8, 10.8, 0.0, 0.0, 0.0]}, "states": [{"charge": 2, "net_spin_μB": 0, "structure_in_HSE06": {"point_group_within_0.1_Å": "3m", "in_words": "One Ga has 6 O at 2.02 to 2.03 Å, and lies on a site of Mg, which in the perfect crystal has 6 neighbours at a mean 2.10 Å. One H lies between the sites, with 1 O at 0.97 Å.", "nearest_atoms_Å": ["Ga -0.76 0.77 0.77", "H 0.76 -0.77 -0.77", "O 1.32 -1.32 -1.32", "O -0.76 2.78 0.76", "O -0.76 0.76 2.78", "O -2.78 0.76 0.76", "O -0.72 0.72 -1.26", "O 1.26 0.72 0.72", "O -0.72 -1.26 0.72"]}, "Bader_charges_and_volumes_in_HSE06": "Ga +1.97 e and 7.0 Å³; H +0.51 e and 1.5 Å³; the perfect host's Mg +1.74 e and 4.5 Å³; the perfect host's O -1.74 e and 14.1 Å³", "elastic_dipole_eV": {"HSE06": [5.9, 5.9, 5.9, -2.0, 2.0, 2.0], "DD-r²SCAN": [5.8, 5.8, 5.8, -2.0, 2.0, 2.0], "r²SCAN": [6.2, 6.2, 6.2, -1.9, 1.9, 1.9]}, "relaxation_volume_Å3": {"HSE06": 5.7, "DD-r²SCAN": 5.1, "r²SCAN": 6.0}, "relaxation_volume_with_the_Fermi_level_at_the_conduction_band_Å3": {"HSE06": 26.3, "DD-r²SCAN": 25.9, "r²SCAN": 25.6}, "slopes_of_the_formation_energy": {"meV_per_%_of_biaxial_strain": {"(0 0 1), (0 1 0), (1 0 0)": {"HSE06": -81, "DD-r²SCAN": -81, "r²SCAN": -86}}, "meV_per_%_of_strain_under_uniaxial_stress": {"[1 1 0], [1 0 1], [0 1 -1]": {"HSE06": -59, "DD-r²SCAN": -59, "r²SCAN": -61}, "[1 -1 0], [1 0 -1], [0 1 1]": {"HSE06": -18, "DD-r²SCAN": -17, "r²SCAN": -21}}}}, {"charge": 0, "net_spin_μB": 0, "structure_in_HSE06": {"point_group_within_0.1_Å": "3m", "in_words": "One Ga has 1 H at 1.46 Å and 3 O at 1.92 Å, and lies 0.28 Å from a site of Mg, which in the perfect crystal has 6 neighbours at a mean 2.10 Å. One H lies between the sites, with 1 Ga at 1.46 Å and 3 Mg at 2.06 to 2.07 Å. The host's other largest moves are O by 0.31 Å, O by 0.31 Å and O by 0.30 Å.", "nearest_atoms_Å": ["Ga -0.42 -0.42 -0.42", "H 0.42 0.42 0.42", "O -2.33 -0.28 -0.28", "O -0.28 -0.28 -2.33", "O -0.28 -2.33 -0.28", "O -0.36 2.11 -0.36", "O -0.36 -0.36 2.11", "O 2.11 -0.36 -0.36", "Mg 1.79 -0.28 1.79", "Mg 1.79 1.79 -0.28", "Mg -0.29 1.80 1.79"]}, "Bader_charges_and_volumes_in_HSE06": "Ga +1.69 e and 8.2 Å³; H -0.43 e and 4.4 Å³", "elastic_dipole_eV": {"HSE06": [12.3, 12.3, 12.3, -2.2, -2.2, -2.2], "DD-r²SCAN": [12.6, 12.6, 12.6, -2.7, -2.7, -2.7], "r²SCAN": [12.2, 12.2, 12.2, -2.2, -2.2, -2.2]}, "relaxation_volume_Å3": {"HSE06": 11.8, "DD-r²SCAN": 11.2, "r²SCAN": 11.7}, "slopes_of_the_formation_energy": {"meV_per_%_of_biaxial_strain": {"(0 0 1), (0 1 0), (1 0 0)": {"HSE06": -167, "DD-r²SCAN": -177, "r²SCAN": -169}}, "meV_per_%_of_strain_under_uniaxial_stress": {"[1 1 0], [0 1 1], [1 0 1]": {"HSE06": -57, "DD-r²SCAN": -54, "r²SCAN": -57}, "[1 -1 0], [1 0 -1], [0 1 -1]": {"HSE06": -103, "DD-r²SCAN": -111, "r²SCAN": -103}}}}, {"charge": -2, "net_spin_μB": 0, "structure_in_HSE06": {"point_group_within_0.1_Å": "3m", "in_words": "One H lies between the sites, with 1 Ga at 1.70 Å and 3 Mg at 1.78 Å. One Ga has 1 H at 1.70 Å, 6 O at 2.31 to 2.46 Å and 3 Mg at 2.83 to 2.84 Å, and lies on a site of Mg, which in the perfect crystal has 6 neighbours at a mean 2.10 Å. The host's other largest moves are O by 0.33 Å, O by 0.33 Å and O by 0.33 Å.", "nearest_atoms_Å": ["Ga 0.49 0.49 -0.49", "H -0.49 -0.49 0.49", "Mg -1.51 0.55 1.51", "Mg -1.51 -1.52 -0.55", "Mg 0.54 -1.52 1.52", "O 0.70 0.70 1.81", "O -1.81 0.70 -0.70", "O 0.70 -1.81 -0.70", "O 0.55 2.95 -0.55", "O 0.55 0.55 -2.95", "O 2.95 0.55 -0.55"]}, "Bader_charges_and_volumes_in_HSE06": "H -0.73 e and 4.9 Å³; Ga +0.69 e and 13.3 Å³", "elastic_dipole_eV": {"HSE06": [27.3, 27.3, 27.3, 0.1, 0.1, -0.1], "DD-r²SCAN": [28.9, 28.9, 28.9, 0.3, 0.3, -0.3], "r²SCAN": [26.7, 26.7, 26.7, 0.1, 0.1, -0.1]}, "relaxation_volume_Å3": {"HSE06": 26.2, "DD-r²SCAN": 25.7, "r²SCAN": 25.7}, "relaxation_volume_with_the_Fermi_level_at_the_conduction_band_Å3": {"HSE06": 5.6, "DD-r²SCAN": 4.9, "r²SCAN": 6.1}, "slopes_of_the_formation_energy": {"meV_per_%_of_biaxial_strain": {"(0 0 1), (0 1 0), (1 0 0)": {"HSE06": -372, "DD-r²SCAN": -405, "r²SCAN": -371}}, "meV_per_%_of_strain_under_uniaxial_stress": {"[1 1 0], [1 0 -1], [0 1 -1]": {"HSE06": -177, "DD-r²SCAN": -187, "r²SCAN": -175}, "[1 -1 0], [0 1 1], [1 0 1]": {"HSE06": -178, "DD-r²SCAN": -193, "r²SCAN": -177}}}}], "levels": [{"transition": "(+2/0)", "above_the_valence_band_eV": {"HSE06": 4.12, "DD-r²SCAN": 5.34, "r²SCAN": 3.28}, "growth_of_its_distance_from_the_valence_band_meV_per_GPa": {"HSE06": 19, "DD-r²SCAN": 19, "r²SCAN": 18}, "growth_of_its_distance_from_the_conduction_band_meV_per_GPa": {"HSE06": 45, "DD-r²SCAN": 46, "r²SCAN": 43}}, {"transition": "(0/-2)", "above_the_valence_band_eV": {"HSE06": 6.24, "DD-r²SCAN": 7.72, "r²SCAN": 5.46}, "growth_of_its_distance_from_the_valence_band_meV_per_GPa": {"HSE06": 45, "DD-r²SCAN": 45, "r²SCAN": 44}, "growth_of_its_distance_from_the_conduction_band_meV_per_GPa": {"HSE06": 19, "DD-r²SCAN": 20, "r²SCAN": 18}}], "agreement_of_the_methods": "Each of the defect's volumes and slopes has 3 methods. Of the 18 that aren't close to zero, they agree on every sign, and their range is a median 6% of the largest size. They agree on the order of the charges' volumes.", "series_in_HSE06": {"hydrostatic_pressure": {"volume_change_%": [-1.5, 0.0, 1.5], "pressure_GPa": [2.59, 0.0, -2.42], "band_gap_eV": [6.718, 6.554, 6.395], "charge_+2": {"change_in_formation_energy_meV": [89, 0, -86], "the_same_at_the_conduction_band_meV": [416, 0, -405], "mean_distance_from_Ga_to_its_6_nearest_O_Å": [2.015, 2.023, 2.03], "mean_distance_from_H_to_its_1_nearest_O_Å": [0.966, 0.966, 0.966]}, "charge_0": {"change_in_formation_energy_meV": [184, 0, -184], "mean_distance_from_Ga_to_its_1_nearest_H_Å": [1.464, 1.463, 1.463], "mean_distance_from_H_to_its_1_nearest_Ga_Å": [1.464, 1.463, 1.463]}, "charge_-2": {"change_in_formation_energy_meV": [411, 0, -404], "mean_distance_from_H_to_its_1_nearest_Ga_Å": [1.688, 1.696, 1.705], "mean_distance_from_Ga_to_its_1_nearest_H_Å": [1.688, 1.696, 1.705]}, "(+2/0)_above_the_valence_band_eV": [4.166, 4.118, 4.069], "(0/-2)_above_the_valence_band_eV": [6.353, 6.239, 6.129]}, "biaxial_strain_on_(0 0 1)_unless_another_is_named": {"strain_%": [-2.0, -1.0, 0.0, 1.0, 2.0], "stress_GPa": [-7.76, -3.63, 0.0, 3.2, 6.02], "volume_change_per_unit_strain": 1.36, "band_gap_eV": [6.792, 6.671, 6.554, 6.392, 6.232], "rise_of_the_valence_top_beyond_its_mean_slope_meV": [51, 29, 0, 15, 28], "charge_+2": {"change_in_formation_energy_meV": [242, 132, 0, -54, -123], "the_same_at_the_conduction_band_meV": [717, 365, 0, -379, -768], "mean_distance_from_Ga_to_its_6_nearest_O_Å": [2.01, 2.016, 2.023, 2.029, 2.036], "mean_distance_from_H_to_its_1_nearest_O_Å": [0.965, 0.965, 0.966, 0.965, 0.965]}, "charge_0": {"change_in_formation_energy_meV": [231, 144, 0, -186, -404], "mean_distance_from_Ga_to_its_1_nearest_H_Å": [1.471, 1.465, 1.463, 1.464, 1.468], "mean_distance_from_H_to_its_1_nearest_Ga_Å": [1.471, 1.465, 1.463, 1.464, 1.468]}, "charge_-2": {"change_in_formation_energy_meV": [590, 302, 0, -410, -838], "mean_distance_from_H_to_its_1_nearest_Ga_Å": [1.692, 1.691, 1.696, 1.708, 1.729], "mean_distance_from_Ga_to_its_1_nearest_H_Å": [1.692, 1.691, 1.696, 1.708, 1.729]}, "(+2/0)_above_the_valence_band_eV": [4.113, 4.124, 4.118, 4.053, 3.978], "(0/-2)_above_the_valence_band_eV": [6.418, 6.318, 6.239, 6.127, 6.022]}, "uniaxial_stress_along_[1 1 0]_unless_another_is_named": {"strain_%": [-1.0, 0.0, 1.0], "stress_GPa": [-3.36, 0.0, 3.15], "volume_change_per_unit_strain": 0.65, "band_gap_eV": [6.59, 6.554, 6.438], "rise_of_the_valence_top_beyond_its_mean_slope_meV": [33, 0, 45], "charge_+2": {"direction": ["[1 -1 0]", null, "[1 1 0]"], "change_in_formation_energy_meV": [82, 0, 29], "the_same_at_the_conduction_band_meV": [153, 0, -204], "mean_distance_from_Ga_to_its_6_nearest_O_Å": [2.019, 2.023, 2.026], "mean_distance_from_H_to_its_1_nearest_O_Å": [0.966, 0.966, 0.966]}, "charge_0": {"direction": ["[1 1 0]", null, "[1 -1 0]"], "change_in_formation_energy_meV": [50, 0, -109], "mean_distance_from_Ga_to_its_1_nearest_H_Å": [1.465, 1.463, 1.465], "mean_distance_from_H_to_its_1_nearest_Ga_Å": [1.465, 1.463, 1.465]}, "charge_-2": {"direction": ["[1 1 0]", null, "[1 -1 0]"], "change_in_formation_energy_meV": [102, 0, -273], "mean_distance_from_H_to_its_1_nearest_Ga_Å": [1.688, 1.696, 1.695], "mean_distance_from_Ga_to_its_1_nearest_H_Å": [1.688, 1.696, 1.695]}, "(+2/0)_above_the_valence_band_eV": [4.103, 4.118, 4.049], "(0/-2)_above_the_valence_band_eV": [6.265, 6.239, 6.157]}}, "run_times": ["HSE06 relaxation and search for lower states of the perfect supercell, in the DFT code (160 atoms): 27 s on one H100.", "HSE06 relaxation and search for lower states, in the DFT code, 3 runs (161 atoms): 27 to 28 s each on one H100.", "HSE06 relaxations and searches for lower states under strain of the perfect supercell, in the DFT code (160 atoms): 40 s on one H100.", "HSE06 relaxations and searches for lower states under strain of the perfect supercell, in the DFT code, 3 runs (160 atoms): 38 to 82 s each on one H200.", "HSE06 relaxations and searches for lower states under strain, in the DFT code, 3 runs (161 atoms): 160 to 176 s each on one H100.", "DD-r²SCAN relaxation and search for lower states of the perfect supercell, in the DFT code (160 atoms): 33 s on one H200.", "DD-r²SCAN relaxation and search for lower states, in the DFT code, 3 runs (161 atoms): 36 to 40 s each on one H100.", "r²SCAN relaxation and search for lower states of the perfect supercell, in the DFT code (160 atoms): 104 s on 8 vCPUs (AMD EPYC).", "r²SCAN relaxation and search for lower states, in the DFT code, 3 runs (161 atoms): 151 to 169 s each on 8 vCPUs (AMD EPYC 9755)."]}